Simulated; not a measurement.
{"material": "P2₁/c CaTiSiO₅(100) on P6₃mc CdS(10-10)", "family": "junctions of semiconductors and insulators", "design": {"substrate": "CdS", "film": "CaTiSiO5", "fit": 1}, "method": "One abrupt interface between two stoichiometric slabs in vacuum, at 0 K, with the film strained to the substrate. Indices are on the axes of each space group's standard setting. Each crystal was relaxed beforehand in r²SCAN+rVV10 in VASP. The learned potential PET-MAD ranked its faces and endings, and with D3 chose the arrangement, and but for magnetic metals and some other magnets set the film's thinning and inner displacements and each slab's far face, which DFT holds as they are. r²SCAN+rVV10 in our DFT code (PAW, 480 eV, dipole correction) relaxed up to 6 Å on each side of the interface, and the same atoms of each slab alone, for up to three pairs of endings. The values are those of the pair with the highest work of separation less the cost of its two cuts, which is the potential's less what the bare slabs gain in DFT. Band edges are those of the unstrained bulk crystals in HSE06, plus any spin–orbit shift from r²SCAN in VASP, lined up by the atoms' potentials in each slab's middle, and followed to the interface along any field there.", "check_against_measurements": {"summary": "The valence offsets were compared with published measurements on 103 pairs, whatever face was measured, and the conduction offsets on 40, many of them derived from measured gaps. They were 0.91 and 0.93 eV off (root mean square). Half of the valence offsets were within 0.38 eV, but 19 missed by over 1 eV, and the worst by 3.9 eV. Sorted afterwards, those with a face that is said to be made neutral by a partly filled plane, or with a warning of a field, did no better than predicting no change, and those with a gap of over 6 eV were about 1.2 eV off. The work and the dipole are unchecked. About a fifth of the library was added after this comparison: most of its magnets, ordered alloys and semimetals, every crystal of over 24 atoms, and those with Pr, Nd or a noble gas.", "properties": {"valence offset": {"bar": "missed, with a mean error in a change of 0.92 eV, against a bar of 0.35 and 1.76 for predicting no change", "least_change_taken_as_resolved": "0.95 eV"}, "conduction offset": {"bar": "missed, with a mean error in a change of 0.70 eV, against a bar of 0.35 and 1.42 for predicting no change", "least_change_taken_as_resolved": "0.95 eV"}}}, "warnings": ["Only those faces of CaTiSiO₅ that have small cells were tried, so it may have one of lower energy.", "Nothing tests how far the two crystals would react in time, or whether this interface could be grown. Other faces, endings or oxygen contents can give very different values."], "caution": "Some of these results are doubtful; see the notes after them.", "substrate": {"formula": "CdS", "space_group": "P6_3mc", "lattice_lengths_A": [4.149, 4.149, 6.761], "face": "(10-10)", "cells_in_the_ending": 1, "outer_planes_before_relaxing": "CdS, CdS at 1.2 Å", "on_the_relaxed_bare_face": "each element's outermost atom lies at a depth of 0.0 Å for S and 0.8 Å for Cd", "hse06_gap_eV": 2.19, "r2scan_rvv10_gap_without_spin_orbit_coupling_eV": 1.59, "spin_orbit_coupling_included": true, "bare_ionisation_energy_eV": 6.74, "bare_electron_affinity_eV": 4.54}, "film": {"formula": "CaTiSiO5", "space_group": "P2_1/c", "lattice_lengths_A": [6.542, 8.702, 7.012], "face": "(100)", "cells_in_the_ending": 1, "outer_planes_before_relaxing": "O₂, O₂ at 0.5 Å, Ca₂Ti₂Si₂O₂ at 1.1 Å, O₂ at 1.7 Å", "on_the_relaxed_bare_face": "each element's outermost atom lies at a depth of 0.0 Å for O, 0.7 Å for Ca, 1.0 Å for Si and 1.1 Å for Ti", "note": "The lattice lengths are the unstrained crystal's, and the bare levels the strained film's.", "hse06_gap_eV": 4.74, "r2scan_rvv10_gap_without_spin_orbit_coupling_eV": 3.5, "spin_orbit_coupling_included": false, "bare_ionisation_energy_eV": 8.16, "bare_electron_affinity_eV": 3.43}, "fit": "1 cell of CaTiSiO₅(100) on 2 of CdS(10-10), with [001] along [0001], in 56.1 Å² and 176 atoms; the film is strained by −3.6% and −4.6% in the plane and +2.0% along its normal", "values": {"valence_offset_eV": -2.21, "conduction_offset_eV": 0.34, "work_of_separation_J_per_m2": 0.53, "shortest_distance_across_A": 2.28, "interface_dipole_eV": -0.78, "alignment": "straddling (type I), with the lower conduction edge in CdS and the higher valence edge in CdS"}, "standard_errors": {}, "definitions": {"valence_offset_eV": "The film's valence edge less the substrate's.", "conduction_offset_eV": "The film's conduction edge less the substrate's.", "work_of_separation_J_per_m2": "The energy to part the interface into two relaxed slabs, with the film still strained.", "shortest_distance_across_A": "The shortest distance between an atom of the substrate and one of the film.", "interface_dipole_eV": "How far joining raises the film's levels against the substrate's, from where a common vacuum level puts them."}, "search": ["the learned potential PET-MAD, with D3's dispersion, relaxed 32 placings of 2 pairs of endings, and has a work of separation of 0.55 J/m² for this one", "CdS ends, before relaxing and in one cell of its face, in CdS, CdS at 1.2 Å", "CaTiSiO₅ ends, before relaxing and in one cell of its face, in O₂, O₂ at 0.5 Å, Ca₂Ti₂Si₂O₂ at 1.1 Å, O₂ at 1.7 Å"], "other_endings": ["in the same DFT with CaTiSiO₅ ending in another arrangement of the same planes, which ranks 0.04 J/m² behind: valence offset −2.09 eV, conduction offset +0.46 eV, dipole −0.75 eV and work of separation 0.53 J/m², with a bare ionisation energy of 8.07 eV for CaTiSiO₅ and O–Cd nearest across (its joined cell's furthest atom, of Ca, moved 0.65 Å; less sure, for a field in a slab)"], "bonding": "shortest distance across 2.28 Å (O–Cd, the film's atom first); contacts within 1.17 times their covalent radii and 0.7 Å of both atoms' shortest: O–Cd 1.8 per nm² at 2.28 Å, Ca–S 1.8 per nm² at 2.86 Å", "structure": {"cell_A": [[0.0, 6.761, 0.0], [-8.298, 0.0, 0.0], [0.0, 0.0, 60.48]], "symbols": "Cd S Cd S Cd S Cd S Cd S Cd S Cd S Cd S Cd S Cd S Cd S Cd S Cd S Cd S Cd S Cd S Cd S Cd S Cd S Cd S Cd S Cd S Cd S Cd S O O O O O O Ca Ca Ti Ti Si Si O O O O O O O O Si Si Ti Ti Ca Ca O O O O O O O O O O O O Ca Ca Ti Ti Si Si O O O O O O O O Si Si Ca Ca Ti Ti O O O O O O O O O O O O Ca Ca Ti Ti Si Si O O O O O O O O Si Si Ca Ca Ti Ti O O O O O O O O O O O O Ca Ca Ti Ti Si Si O O O O O O O O Si Si Ca Ca Ti Ti O O O O O O", "substrate_atoms": 48, "positions_from_the_learned_potential_A": [[-2.07, 6.3, 8.59], [-2.07, 4.02, 7.84], [-4.15, 3.36, 9.08], [-4.15, 0.77, 9.22], [-8.3, 6.71, 11.64], [-8.3, 4.18, 11.54], [-2.07, 3.38, 12.77], [-2.07, 0.84, 12.77], [-2.07, 0.0, 15.16], [-2.07, 4.22, 15.16], [-4.15, 3.38, 16.36], [-4.15, 0.84, 16.36], [-0.0, 0.0, 18.76], [-0.0, 4.22, 18.76], [-2.07, 3.38, 19.95], [-2.07, 0.84, 19.95], [-2.07, 0.0, 22.35], [-2.07, 4.22, 22.35], [-4.14, 3.35, 23.53], [-4.16, 0.81, 23.56], [-8.14, 0.01, 25.87], [-0.09, 4.2, 25.95], [-2.14, 3.09, 27.02], [-1.96, 0.63, 26.97], [-6.22, 6.3, 8.59], [-6.22, 4.02, 7.84], [-8.3, 3.36, 9.08], [-8.3, 0.77, 9.22], [-4.15, 6.71, 11.64], [-4.15, 4.18, 11.54], [-6.22, 3.38, 12.77], [-6.22, 0.84, 12.77], [-6.22, 0.0, 15.16], [-6.22, 4.22, 15.16], [-8.3, 3.38, 16.36], [-8.3, 0.84, 16.36], [-4.15, 0.0, 18.76], [-4.15, 4.22, 18.76], [-6.22, 3.38, 19.95], [-6.22, 0.84, 19.95], [-6.22, 0.0, 22.35], [-6.22, 4.22, 22.35], [-0.01, 3.39, 23.53], [-8.28, 0.85, 23.49], [-4.17, 0.01, 26.03], [-4.16, 4.19, 25.93], [-6.29, 3.09, 26.54], [-6.21, 0.78, 27.25], [-6.73, 4.48, 52.64], [-7.91, 1.09, 52.64], [-1.27, 3.29, 52.17], [-5.07, 6.67, 52.17], [-2.66, 5.46, 52.14], [-3.68, 2.07, 52.14], [-6.0, 2.22, 51.97], [-0.34, 5.59, 51.96], [-2.99, 3.66, 51.5], [-3.35, 0.28, 51.49], [-5.83, 5.32, 51.64], [-0.5, 1.94, 51.63], [-1.57, 0.88, 50.98], [-4.77, 4.26, 50.98], [-6.8, 5.92, 50.46], [-7.83, 2.54, 50.47], [-3.71, 0.01, 49.69], [-2.63, 3.39, 49.7], [-0.82, 5.26, 49.33], [-5.51, 1.88, 49.32], [-4.69, 0.72, 48.56], [-1.64, 4.1, 48.57], [-7.3, 2.35, 48.67], [-7.33, 5.73, 48.67], [-4.55, 4.06, 48.53], [-1.78, 0.66, 48.52], [-7.93, 0.67, 48.46], [-6.71, 4.05, 48.46], [-0.8, 2.88, 47.95], [-5.54, 6.27, 47.94], [-3.72, 1.4, 47.47], [-2.6, 4.79, 47.47], [-6.77, 2.12, 46.66], [-7.89, 5.49, 46.65], [-1.38, 0.63, 46.17], [-4.95, 4.0, 46.19], [-2.55, 2.84, 45.61], [-3.78, 6.21, 45.62], [-5.95, 6.21, 45.56], [-0.39, 2.87, 45.58], [-3.16, 1.14, 45.5], [-3.18, 4.52, 45.49], [-5.82, 2.81, 45.54], [-0.52, 6.19, 45.53], [-1.41, 5.04, 44.84], [-4.94, 1.64, 44.85], [-6.77, 3.48, 44.39], [-7.85, 0.09, 44.39], [-3.72, 4.26, 43.62], [-2.64, 0.89, 43.62], [-0.78, 2.71, 43.18], [-5.55, 6.1, 43.16], [-4.67, 4.94, 42.47], [-1.68, 1.56, 42.48], [-4.54, 1.54, 42.45], [-1.81, 4.87, 42.43], [-7.33, 6.61, 42.51], [-7.31, 3.23, 42.51], [-7.94, 4.91, 42.41], [-6.7, 1.54, 42.41], [-0.81, 0.36, 41.84], [-5.55, 3.75, 41.82], [-3.72, 5.63, 41.36], [-2.6, 2.26, 41.36], [-6.77, 6.35, 40.54], [-7.89, 2.96, 40.54], [-1.38, 4.86, 40.06], [-4.95, 1.47, 40.07], [-2.55, 0.31, 39.5], [-3.78, 3.69, 39.5], [-5.95, 3.68, 39.45], [-0.39, 0.35, 39.46], [-3.16, 5.38, 39.39], [-3.18, 1.99, 39.38], [-5.82, 0.28, 39.42], [-0.52, 3.67, 39.41], [-1.41, 2.51, 38.72], [-4.94, 5.88, 38.73], [-6.77, 0.95, 38.28], [-7.85, 4.33, 38.28], [-3.72, 1.74, 37.5], [-2.64, 5.13, 37.51], [-0.78, 0.18, 37.06], [-5.55, 3.58, 37.05], [-4.67, 2.42, 36.36], [-1.68, 5.79, 36.37], [-4.54, 5.77, 36.33], [-1.81, 2.35, 36.31], [-7.33, 4.08, 36.39], [-7.31, 0.7, 36.39], [-7.94, 2.39, 36.3], [-6.7, 5.77, 36.29], [-0.81, 4.59, 35.72], [-5.55, 1.23, 35.71], [-3.72, 3.11, 35.24], [-2.6, 6.5, 35.24], [-6.76, 3.8, 34.42], [-7.87, 0.43, 34.42], [-1.39, 2.34, 33.93], [-4.95, 5.72, 33.93], [-2.56, 4.55, 33.46], [-3.77, 1.17, 33.38], [-5.94, 1.19, 33.39], [-0.41, 4.55, 33.38], [-3.18, 2.87, 33.26], [-3.14, 6.24, 33.2], [-5.8, 4.5, 33.34], [-0.53, 1.12, 33.32], [-1.35, 6.71, 32.59], [-4.98, 3.34, 32.58], [-6.79, 5.18, 32.2], [-7.87, 1.82, 32.17], [-3.63, 5.99, 31.39], [-2.68, 2.75, 31.42], [-0.66, 4.37, 30.86], [-5.73, 0.92, 31.0], [-4.65, 6.65, 30.31], [-1.67, 3.25, 30.26], [-4.52, 2.99, 30.02], [-1.85, 6.44, 29.67], [-7.46, 1.52, 30.37], [-7.15, 4.93, 30.41], [-7.84, 6.5, 29.78], [-6.82, 3.14, 29.76], [-0.9, 1.91, 29.75], [-5.41, 5.3, 29.74], [-3.79, 0.81, 29.34], [-2.53, 3.94, 29.08]], "relaxed_positions_A": [[-2.07, 6.3, 8.59], [-2.07, 4.02, 7.84], [-4.15, 3.36, 9.08], [-4.15, 0.77, 9.22], [-8.3, 6.71, 11.64], [-8.3, 4.18, 11.54], [-2.07, 3.38, 12.77], [-2.07, 0.84, 12.77], [-2.07, 0.0, 15.16], [-2.07, 4.22, 15.16], [-4.15, 3.38, 16.36], [-4.15, 0.84, 16.36], [0.0, 0.0, 18.76], [0.0, 4.22, 18.76], [-2.07, 3.38, 19.95], [-2.07, 0.84, 19.95], [-2.07, 0.0, 22.35], [-2.07, 4.22, 22.35], [-4.14, 3.35, 23.52], [-4.16, 0.81, 23.57], [-8.14, 0.0, 25.86], [-0.1, 4.2, 25.95], [-2.15, 3.1, 27.01], [-1.96, 0.63, 26.97], [-6.22, 6.3, 8.59], [-6.22, 4.02, 7.84], [-8.3, 3.36, 9.08], [-8.3, 0.77, 9.22], [-4.15, 6.71, 11.64], [-4.15, 4.18, 11.54], [-6.22, 3.38, 12.77], [-6.22, 0.84, 12.77], [-6.22, 0.0, 15.16], [-6.22, 4.22, 15.16], [-8.3, 3.38, 16.36], [-8.3, 0.84, 16.36], [-4.15, 0.0, 18.76], [-4.15, 4.22, 18.76], [-6.22, 3.38, 19.95], [-6.22, 0.84, 19.95], [-6.22, 0.0, 22.35], [-6.22, 4.22, 22.35], [-0.01, 3.39, 23.53], [-8.28, 0.86, 23.48], [-4.16, 0.0, 26.03], [-4.18, 4.19, 25.94], [-6.31, 3.08, 26.57], [-6.22, 0.76, 27.27], [-6.73, 4.49, 52.65], [-7.91, 1.1, 52.64], [-1.26, 3.3, 52.17], [-5.07, 6.68, 52.17], [-2.66, 5.46, 52.14], [-3.67, 2.08, 52.14], [-6.0, 2.22, 51.97], [-0.34, 5.6, 51.96], [-2.99, 3.67, 51.5], [-3.34, 0.29, 51.5], [-5.83, 5.33, 51.64], [-0.5, 1.95, 51.64], [-1.57, 0.89, 50.98], [-4.77, 4.27, 50.99], [-6.8, 5.93, 50.47], [-7.82, 2.55, 50.47], [-3.71, 0.02, 49.7], [-2.63, 3.4, 49.7], [-0.82, 5.26, 49.34], [-5.51, 1.88, 49.33], [-4.69, 0.72, 48.56], [-1.64, 4.1, 48.57], [-7.3, 2.36, 48.67], [-7.33, 5.74, 48.67], [-4.55, 4.07, 48.54], [-1.78, 0.67, 48.53], [-7.92, 0.67, 48.46], [-6.71, 4.05, 48.46], [-0.79, 2.89, 47.96], [-5.54, 6.27, 47.95], [-3.72, 1.41, 47.47], [-2.6, 4.8, 47.48], [-6.77, 2.12, 46.66], [-7.88, 5.49, 46.66], [-1.38, 0.64, 46.18], [-4.94, 4.0, 46.19], [-2.54, 2.84, 45.61], [-3.78, 6.22, 45.62], [-5.95, 6.21, 45.56], [-0.38, 2.88, 45.58], [-3.16, 1.15, 45.51], [-3.18, 4.53, 45.5], [-5.82, 2.81, 45.54], [-0.51, 6.2, 45.53], [-1.41, 5.04, 44.84], [-4.94, 1.65, 44.85], [-6.77, 3.49, 44.4], [-7.85, 0.1, 44.39], [-3.72, 4.27, 43.62], [-2.63, 0.9, 43.63], [-0.78, 2.71, 43.18], [-5.55, 6.11, 43.17], [-4.66, 4.95, 42.48], [-1.67, 1.56, 42.49], [-4.54, 1.55, 42.45], [-1.8, 4.88, 42.43], [-7.33, 6.61, 42.51], [-7.31, 3.23, 42.51], [-7.94, 4.92, 42.42], [-6.7, 1.54, 42.41], [-0.81, 0.37, 41.84], [-5.54, 3.76, 41.83], [-3.72, 5.64, 41.36], [-2.6, 2.27, 41.36], [-6.77, 6.36, 40.55], [-7.88, 2.97, 40.54], [-1.38, 4.87, 40.06], [-4.94, 1.47, 40.07], [-2.54, 0.32, 39.5], [-3.78, 3.69, 39.51], [-5.95, 3.68, 39.45], [-0.38, 0.35, 39.47], [-3.16, 5.38, 39.39], [-3.18, 2.0, 39.38], [-5.82, 0.29, 39.43], [-0.51, 3.67, 39.42], [-1.41, 2.52, 38.72], [-4.94, 5.88, 38.74], [-6.77, 0.96, 38.28], [-7.85, 4.33, 38.28], [-3.72, 1.74, 37.51], [-2.63, 5.13, 37.51], [-0.78, 0.19, 37.07], [-5.55, 3.58, 37.05], [-4.66, 2.42, 36.36], [-1.67, 5.8, 36.37], [-4.54, 5.78, 36.33], [-1.8, 2.35, 36.32], [-7.33, 4.09, 36.39], [-7.31, 0.71, 36.4], [-7.94, 2.39, 36.3], [-6.7, 5.78, 36.29], [-0.81, 4.6, 35.72], [-5.54, 1.23, 35.71], [-3.72, 3.11, 35.24], [-2.6, 6.5, 35.25], [-6.77, 3.81, 34.43], [-7.86, 0.45, 34.43], [-1.39, 2.34, 33.93], [-4.95, 5.73, 33.93], [-2.55, 4.56, 33.47], [-3.77, 1.17, 33.39], [-5.93, 1.19, 33.39], [-0.41, 4.55, 33.37], [-3.18, 2.88, 33.27], [-3.13, 6.25, 33.21], [-5.8, 4.51, 33.34], [-0.53, 1.13, 33.32], [-1.35, 6.71, 32.59], [-4.98, 3.34, 32.58], [-6.79, 5.18, 32.2], [-7.85, 1.82, 32.17], [-3.63, 5.98, 31.4], [-2.68, 2.75, 31.43], [-0.66, 4.37, 30.86], [-5.72, 0.91, 31.0], [-4.65, 6.65, 30.31], [-1.67, 3.24, 30.27], [-4.52, 2.98, 30.02], [-1.84, 6.42, 29.67], [-7.46, 1.5, 30.36], [-7.14, 4.92, 30.39], [-7.84, 6.49, 29.78], [-6.81, 3.14, 29.75], [-0.9, 1.9, 29.77], [-5.41, 5.3, 29.74], [-3.78, 0.81, 29.35], [-2.53, 3.94, 29.09]], "largest_force_eV_per_A": 0.075}, "notes_on_the_results": {"warnings": ["The slab of CaTiSiO₅ carries a field, by which its levels are put 0.25 eV lower at the interface than in its middle. The values are less sure for that.", "In the slab of CaTiSiO₅, the elements' potentials have shifted from the bulk's by amounts that differ by 0.53 eV, and their mean places its edges."]}, "run_times": ["structure search with the learned potential PET-MAD and D3 (176 atoms): 411 s on 16 vCPUs (AMD EPYC).", "r²SCAN+rVV10 potentials and edges of a bulk crystal in our DFT code, 2 runs (4 to 32 atoms): 5 to 12 s each on 16 vCPUs (AMD EPYC, Intel Xeon).", "HSE06 band edges of a bulk crystal in our DFT code (4 atoms): 23 s on 16 vCPUs (Intel Xeon).", "HSE06 band edges of a bulk crystal in our DFT code (32 atoms): 13 s on 60 vCPUs (AMD EPYC).", "r²SCAN+rVV10 relaxation of a slab in our DFT code, 5 runs (48 to 176 atoms): 42 to 624 s each on 16 vCPUs (AMD EPYC, Intel Xeon).", "r²SCAN+rVV10 single point of a slab in our DFT code, 5 runs (48 to 176 atoms): 74 to 379 s each on 16 vCPUs (Intel Xeon)."]}